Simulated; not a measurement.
{"property": "how strain changes a point defect's energies", "host": "θ-Al2O3", "formula": "Al2O3", "defect": "Ga on a site of Al paired with Hf on a site of Al", "symbol": "Ga_Al–Hf_Al", "method": "Plane-wave PAW DFT, in a supercell of 190 sites with one k-point away from Γ, Gaussian smearing of 0.01 eV and no symmetry, at 0 K and without vibrations, dispersion or spin–orbit coupling. Each charge starts from its own lowest site, structure and spin, which a search of many sites, rebonded shapes and random moves had found in r²SCAN and HSE06, without strain and with an older build. HSE06 relaxed the atoms to 0.005 eV/Å without strain, and to 0.01 at each strain of the series. DD-r²SCAN and r²SCAN each moved the atoms again, without strain. Each method has its own lattice and elastic constants, and its cutoff's middle is 510 eV in HSE06, 570 eV in DD-r²SCAN and 570 eV in r²SCAN. DD-r²SCAN is a dielectric-dependent global hybrid on r²SCAN, whose 33.2% of exact exchange is the inverse of r²SCAN's optical permittivity. Each relaxed cell was searched for lower electronic states. A strained one starts from the unstrained structure and magnetic order, so another form may come lower under strain. Dipoles come from the stress less the perfect supercell's, averaged over the defect's own symmetry. Charged formation energies have Kumagai and Oba's correction, with r²SCAN's static permittivity and its slope in the strain. Their dipoles take the band edge's own slope, in place of the program's estimated offset.", "known_error": "Against measurements, and as a share of their mean size, HSE06 missed the volumes of 12 dopants in Si, Ge, GaAs and diamond by 20% on average, the pressure shifts of 16 levels in Si, Ge, GaAs and InP by 19%, and the traceless dipoles of 6 defects in Si and diamond by 26%, with every clear sign right. Most of those levels' shifts are largely the band's own. No other host was checked, and so no oxide or nitride.", "definitions": "Strain and stress are positive in tension. The conventional cell's a lies along x and its b in the plane of x and y, and tensors are listed as xx, yy, zz, yz, xz and xy. The elastic dipole is minus the formation energy's slope in the strain, with the atoms' chemical potentials fixed. The relaxation volume is that energy's slope in the pressure, where 1 Å³ is 6.24 meV/GPa. It's the crystal's change of volume at a fixed number of sites. An atom's listed neighbours are only its nearest, and may leave out bonds that are over about a tenth longer. A charged defect's values depend on where its electrons go, and have the Fermi level tied to the valence band's top unless they name the conduction band. Where a strain splits either edge, dipoles and slopes take its mean, while the series takes the highest valence state and the lowest conduction one. Under biaxial strain the crystal is a film on the named plane with a free face, and under uniaxial stress a bar along the named direction with free sides, both by linear elasticity. The values hold only for the printed form and its copies under the host's symmetry. Any form on an unlike site or along an unlike bond wasn't strained, though it can lie close in energy and have slopes of the other sign.", "notes": ["At a biaxial strain of +2% in HSE06, the charge -1 may have changed its form, as an atom moved 0.49 Å and its energy is 71 meV lower than the stresses account for."], "host_crystal": {"space_group": "C2/m", "a_b_c_Å": {"HSE06": [11.802, 2.908, 5.615], "DD-r²SCAN": [11.706, 2.886, 5.578], "r²SCAN": [11.809, 2.91, 5.621]}, "β_in_HSE06_degrees": 104.1, "volume_per_atom_Å3": {"HSE06": 9.35, "DD-r²SCAN": 9.14, "r²SCAN": 9.37}, "bulk_modulus_GPa": {"HSE06": 203, "DD-r²SCAN": 219, "r²SCAN": 203}, "elastic_constants_in_HSE06_GPa": {"C11": 295, "C12": 123, "C13": 148, "C15": -30, "C22": 427, "C23": 72, "C25": 16, "C33": 443, "C35": 16, "C44": 81, "C46": 23, "C55": 112, "C66": 132}, "band_gap_eV": {"HSE06": 6.6, "DD-r²SCAN": 8.9, "r²SCAN": 5.57}, "gap_under_pressure_meV_per_GPa": {"HSE06": 45.4, "DD-r²SCAN": 45.2, "r²SCAN": 44.9}, "dipole_to_add_per_unit_charge_for_the_conduction_band_in_HSE06_eV": [8.7, 9.1, 10.5, 0.0, -1.7, 0.0]}, "states": [{"charge": 1, "net_spin_μB": 0, "structure_in_HSE06": {"point_group_within_0.1_Å": "1", "in_words": "One Hf has 6 O at 2.00 to 2.15 Å, and lies on a site of Al, which in the perfect crystal has 6 neighbours at a mean 1.92 Å. One Ga has 4 O at 1.80 to 1.88 Å, and lies on a site of Al, which in the perfect crystal has 4 neighbours at a mean 1.76 Å.", "nearest_atoms_Å": ["Ga 0.73 0.73 -1.38", "Hf -0.73 -0.73 1.38", "O 0.27 0.71 -3.12", "O 1.68 2.24 -1.04", "O 1.65 -0.79 -1.01", "O -0.63 0.80 -0.09", "O -1.09 -2.35 2.49", "O -1.10 0.88 2.50", "O 1.26 -0.73 1.64", "O -2.68 -0.74 0.62", "O -0.59 -2.25 -0.13"]}, "Bader_charges_and_volumes_in_HSE06": "Hf +2.76 e and 9.4 Å³; Ga +1.99 e and 8.0 Å³; the perfect host's Al +2.58 e and 3.3 Å³; the perfect host's O -1.72 e and 13.4 Å³", "elastic_dipole_eV": {"HSE06": [15.6, 19.3, 16.6, -0.2, 1.3, -0.1], "DD-r²SCAN": [16.5, 20.6, 17.4, -0.1, 1.3, -0.1], "r²SCAN": [15.1, 18.9, 16.1, -0.1, 1.1, -0.1]}, "relaxation_volume_Å3": {"HSE06": 13.4, "DD-r²SCAN": 13.2, "r²SCAN": 13.1}, "relaxation_volume_with_the_Fermi_level_at_the_conduction_band_Å3": {"HSE06": 20.7, "DD-r²SCAN": 20.4, "r²SCAN": 20.2}, "slopes_of_the_formation_energy": {"meV_per_%_of_biaxial_strain": {"(0 0 1)": {"HSE06": -267, "DD-r²SCAN": -286, "r²SCAN": -262}}, "meV_per_%_of_strain_under_uniaxial_stress": {"[1 0 0]": {"HSE06": -61, "DD-r²SCAN": -65, "r²SCAN": -59}}}}, {"charge": -1, "net_spin_μB": 0, "structure_in_HSE06": {"point_group_within_0.1_Å": "1", "in_words": "One Ga has 3 O at 1.91 to 1.97 Å and 1 Hf at 2.69 Å, and lies 0.23 Å from a site of Al, which in the perfect crystal has 4 neighbours at a mean 1.76 Å. One Hf has 6 O at 2.04 to 2.38 Å, 1 Ga at 2.69 Å and 1 Al at 2.96 Å, and lies 0.38 Å from a site of Al, which in the perfect crystal has 6 neighbours at a mean 1.92 Å. One O lies between the sites, with 1 Al at 1.82 Å, 1 Al at 2.02 Å and 1 Hf at 2.06 Å. A site of O, which in the perfect crystal has 3 neighbours at a mean 1.83 Å, is empty, with 1 Hf at 1.54 Å, 1 Ga at 1.70 Å and 1 Al at 2.08 Å from its middle. The host's other largest moves are O by 0.47 Å and O by 0.34 Å.", "nearest_atoms_Å": ["Ga 0.46 0.04 1.50", "Hf 0.23 -1.03 -0.95", "O -0.72 0.72 -0.41", "Al 0.25 1.89 -1.41", "O 1.37 1.69 1.85", "O -0.89 0.25 2.90", "O 1.57 -1.40 2.23", "Al -2.50 1.63 -0.63", "O 0.00 -2.84 -0.04", "O 2.29 -1.19 -0.88", "O -1.62 -1.27 -1.93", "O 0.47 0.37 -2.68", "O -1.56 1.89 -2.18", "O 0.49 -2.70 -2.62"]}, "Bader_charges_and_volumes_in_HSE06": "Ga +1.02 e and 12.2 Å³; Hf +2.49 e and 10.3 Å³; O -1.56 e and 11.7 Å³", "elastic_dipole_eV": {"HSE06": [12.8, 18.6, 22.9, -6.1, 3.3, -3.8], "DD-r²SCAN": [13.4, 19.4, 24.1, -6.5, 3.5, -4.1], "r²SCAN": [12.9, 18.4, 22.4, -6.2, 3.4, -3.9]}, "relaxation_volume_Å3": {"HSE06": 13.7, "DD-r²SCAN": 13.3, "r²SCAN": 13.6}, "relaxation_volume_with_the_Fermi_level_at_the_conduction_band_Å3": {"HSE06": 6.4, "DD-r²SCAN": 6.0, "r²SCAN": 6.4}, "slopes_of_the_formation_energy": {"meV_per_%_of_biaxial_strain": {"(0 0 1)": {"HSE06": -205, "DD-r²SCAN": -212, "r²SCAN": -207}}, "meV_per_%_of_strain_under_uniaxial_stress": {"[1 0 0]": {"HSE06": -23, "DD-r²SCAN": -24, "r²SCAN": -26}}}}], "levels": [{"transition": "(+1/-1)", "notes": ["These charges' lowest forms are different centres, on unlike sites, along unlike axes or with their parts exchanged. So this level and its shifts hold only if the defect can move from one to the other."], "above_the_valence_band_eV": {"HSE06": 5.38, "DD-r²SCAN": 6.69, "r²SCAN": 4.49}, "growth_of_its_distance_from_the_valence_band_meV_per_GPa": {"HSE06": 1, "DD-r²SCAN": 0, "r²SCAN": 2}, "growth_of_its_distance_from_the_conduction_band_meV_per_GPa": {"HSE06": 45, "DD-r²SCAN": 45, "r²SCAN": 43}}], "agreement_of_the_methods": "Each of the defect's volumes and slopes has 3 methods. Of the 9 that aren't close to zero, they agree on every sign, and their range is a median 4% of the largest size.", "series_in_HSE06": {"hydrostatic_pressure": {"volume_change_%": [-1.5, 0.0, 1.5], "pressure_GPa": [3.14, 0.0, -2.96], "band_gap_eV": [6.74, 6.601, 6.464], "charge_+1": {"change_in_formation_energy_meV": [257, 0, -252], "the_same_at_the_conduction_band_meV": [396, 0, -389], "mean_distance_from_Hf_to_its_6_nearest_O_Å": [2.056, 2.062, 2.068], "mean_distance_from_Ga_to_its_4_nearest_O_Å": [1.821, 1.828, 1.834]}, "charge_-1": {"change_in_formation_energy_meV": [262, 0, -257], "mean_distance_from_Ga_to_its_3_nearest_O_Å": [1.934, 1.944, 1.954], "mean_distance_from_Hf_to_its_5_nearest_O_Å": [2.093, 2.1, 2.107]}, "(+1/-1)_between_different_centres_above_the_valence_band_eV": [5.378, 5.375, 5.372]}, "biaxial_strain_on_(0 0 1)": {"strain_%": [-2.0, -1.0, 0.0, 1.0, 2.0], "stress_GPa": [-8.42, -4.26, 0.0, 4.25, 8.42], "volume_change_per_unit_strain": 1.5, "band_gap_eV": [6.832, 6.719, 6.601, 6.475, 6.341], "rise_of_the_valence_top_beyond_its_mean_slope_meV": [-4, 0, 0, 0, -1], "charge_+1": {"change_in_formation_energy_meV": [520, 265, 0, -266, -529], "the_same_at_the_conduction_band_meV": [752, 384, 0, -392, -789], "mean_distance_from_Hf_to_its_6_nearest_O_Å": [2.049, 2.055, 2.062, 2.069, 2.077], "mean_distance_from_Ga_to_its_4_nearest_O_Å": [1.817, 1.822, 1.828, 1.834, 1.841]}, "charge_-1": {"change_in_formation_energy_meV": [420, 206, 0, -206, -538], "mean_distance_from_Ga_to_its_3_nearest_O_Å": [1.916, 1.929, 1.944, 1.961, 1.993], "mean_distance_from_Hf_to_its_5_nearest_O_Å": [2.085, 2.092, 2.1, 2.108, 2.118]}, "(+1/-1)_between_different_centres_above_the_valence_band_eV": [5.325, 5.345, 5.375, 5.405, 5.371]}, "uniaxial_stress_along_[1 0 0]": {"strain_%": [-1.0, 0.0, 1.0], "stress_GPa": [-2.06, 0.0, 2.1], "volume_change_per_unit_strain": 0.44, "band_gap_eV": [6.627, 6.601, 6.574], "charge_+1": {"change_in_formation_energy_meV": [60, 0, -62], "the_same_at_the_conduction_band_meV": [86, 0, -88], "mean_distance_from_Hf_to_its_6_nearest_O_Å": [2.061, 2.062, 2.064], "mean_distance_from_Ga_to_its_4_nearest_O_Å": [1.827, 1.828, 1.829]}, "charge_-1": {"change_in_formation_energy_meV": [27, 0, -22], "mean_distance_from_Ga_to_its_3_nearest_O_Å": [1.94, 1.944, 1.949], "mean_distance_from_Hf_to_its_5_nearest_O_Å": [2.098, 2.1, 2.103]}, "(+1/-1)_between_different_centres_above_the_valence_band_eV": [5.358, 5.375, 5.395]}}, "run_times": ["HSE06 relaxation and search for lower states of the perfect supercell, in the DFT code (190 atoms): 25 s on one H200.", "HSE06 relaxation and search for lower states, in the DFT code, 3 runs (190 atoms): 29 to 33 s each on one H100.", "HSE06 relaxations and searches for lower states under strain of the perfect supercell, in the DFT code, 3 runs (190 atoms): 43 to 73 s each on one H200.", "HSE06 relaxations and searches for lower states under strain, in the DFT code, 2 runs (190 atoms): 164 to 194 s each on one H100.", "DD-r²SCAN relaxation and search for lower states of the perfect supercell, in the DFT code (190 atoms): 34 s on one H200.", "DD-r²SCAN relaxation and search for lower states, in the DFT code, 2 runs (190 atoms): 40 to 60 s each on one H100.", "r²SCAN relaxation and search for lower states of the perfect supercell, in the DFT code (190 atoms): 121 s on 8 vCPUs (AMD EPYC).", "r²SCAN relaxation and search for lower states, in the DFT code, 2 runs (190 atoms): 260 to 284 s each on 8 vCPUs (AMD EPYC 9755)."]}